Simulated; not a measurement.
{"property": "local vibrational modes of a defect", "host": "monoclinic HfO₂", "formula": "HfO2", "defect": "C on a site of O paired with Nb on a site of Hf", "symbol": "C_O–Nb_Hf", "charge": "+2", "space_group_of_the_host": "P2_1/c", "series": ["Local modes of C on a site of O paired with another defect, in monoclinic HfO₂", "Local modes of C_O–Nb_Hf in monoclinic HfO₂, by charge", "Local modes of C_O–Nb_Hf(+2) across hosts"], "method": "Every value is calculated by DFT, and not measured, in the plane-wave PAW program VASP 6.6.1, and is in the meta-GGA r²SCAN unless it's under another method's name. The cell has 96 sites, on the lattice of r²SCAN in our DFT code, with one mean-value k-point, a cutoff of 500 eV and the PAW files C_GW_new, Hf_sv_GW, Nb_sv_GW and O_GW_new. Its charge has a uniform background, and its forces no correction for that. Each run began with a rough one in PBEsol, from neutral atoms, whose mismatch in charge can set off a BRMIX warning there. The form and spin that it starts from were the lowest at this charge in HSE06, in a search of many sites, shapes and spins in our DFT code, on an earlier build, in which this charge is stable for some Fermi levels. That leaves out states whose carrier spreads into the host's bands. Such a search misses a lower form in about 4% of cases. r²SCAN relaxed that start, and moved the light atom (C#1) by ±0.02 Å along three axes. The other force constants began as the perfect supercell's in r²SCAN, with guessed springs for new bonds. Those that a local mode needs were then calculated, by further moves along it, until at least 95% of it lay along calculated moves. That analysis is by our own code. To compare methods, the screened hybrid HSE06 and the GGAs PBEsol and RPBE were each set to relax the defect in that cell, and to move it there along the highest of those modes, up to three (only the highest of a degenerate set), allowing for a small change in their shape. All keep that one lattice. Each method's own would change its values. There is no dispersion term, spin–orbit coupling, temperature or zero-point expansion of the lattice.", "lab_check": "For modes of heavier atoms, r²SCAN passed a check against 45 measured lines in semiconductors, with none in an oxide. It found no mode for one. Its harmonic values of the rest were 2.0% off on average and 9% at worst, and its changes between defects in one host were 8% off, with the right sign in 269 of the 270 that were over 3%. HSE06 was about 2% off, and PBEsol and RPBE 3 to 4% too low. Over both H and heavier atoms, 45 isotope shifts were 4.6% off. Most of the measured lines were read in abstracts, reviews and tables, and no mode in a gap of the host's bands was among them.", "known_error": "In 95 defects in oxides, nitrides and other crystals with wide gaps, a cell of about twice this size changed local modes by 0.5% on average and 2.6% at most, but for one that relaxed otherwise. A 2×2×2 k-mesh changed those of about 120 defects by 0.2% on average and 3% at most. Harder PAW files at 950 eV changed 115 defects' modes by 0.5% on average and 7% at most. Moving every atom changed three defects' by at most 0.2%. A mode near a band's edge can count as local in one cell and not in another, and one can be missed if it's weakly localised, above all in a gap, or if it lies mostly on a displaced neighbour. Under 1,000 cm⁻¹ HSE06's values, which come from its forces, are now and then rough. ", "definitions": "A local mode here lies outside the perfect crystal's phonon bands (over 1% above their top, or in a gap and 2.5% clear of them), and has at least 30% of its kinetic energy on the light atoms and their neighbours. The defect's other atoms may have modes of their own, which are given apart, and only where they were calculated and lie over 2% above the bands. The point group is that of the atoms within about 3 Å of the defect, to 0.05 Å. Modes that it makes degenerate are given as one, at their mean, since the cell's shape and its k-points can split them, and can lower the point group too. Wavenumbers are harmonic unless they're called anharmonic, and are for each element's commonest isotope. Whether a mode shows in infrared absorption or Raman scattering isn't calculated. A light atom's force constants and own wavenumbers are with every other atom held, along its three principal axes, and aren't lines of a spectrum. Its quartiles are those of the wavenumbers among which its kinetic energy along that axis is shared once all atoms move. Inside the host's bands these are rough, since they rest mostly on the perfect crystal's force constants, and are no sharp lines. A small v is a vacancy.", "notes": ["In the search this charge was stable over less than 0.15 eV of Fermi levels in HSE06, so it may not occur in equilibrium."], "structure_in_r²SCAN": {"shape": "One C lies 0.90 Å from a 3-fold site of O, with 1 O at 1.41 Å, 1 Nb at 2.04 Å and 1 Hf at 2.29 Å. One Nb lies on a 7-fold site of Hf, with 6 O at 2.00 to 2.21 Å and 1 C at 2.04 Å. Those two atoms are 2.04 Å apart.", "point_group": "C1", "atoms_Å": {"C#1": "0.000 0.000 0.000", "O#2": "-0.130 -0.472 1.328", "Nb#3": "-1.233 -1.609 -0.218", "Hf#4": "1.889 1.185 -0.542"}, "largest_force_left_eV/Å": 0.007}, "electrons_in_r²SCAN": {"net_spin_μB": 1, "moments_in_the_atoms'_spheres_μB": {"C#1": 0.38, "O#2": 0.06, "Nb#3": 0.06}, "least_gap_within_one_spin_at_the_k_point_eV": 1.92, "energies_of_other_net_spins_above_it_unrelaxed_eV": {"3 μB": 2.31}}, "top_of_the_host's_phonon_bands_in_r²SCAN": "820 cm⁻¹, from the force constants of a perfect cell of 144 sites. Those lack the long-range field of the longest longitudinal optical waves, which may lie higher, or in a gap. Without that field a gap among the optical bands can also close, and a mode in it then isn't listed.", "local_modes": [{"r²SCAN_wavenumber_cm⁻¹": 960, "degeneracy": 1, "lies": "17% above the host's phonon bands", "motion": "It mainly stretches O#2–C#1.", "shares_of_its_kinetic_energy": {"C#1": 0.62, "O#2": 0.33}, "moves_for_a_longest_of_1": {"C#1": "0.32 0.54 -0.78", "O#2": "-0.01 -0.16 0.61"}, "changes_of_bonds_with_those_moves": {"C#1–O#2": 1.57, "C#1–Nb#3": 0.57, "C#1–Hf#4": -0.74}, "isotopes_in_r²SCAN": [{"change": "¹³C in place of ¹²C at C#1", "wavenumber_cm⁻¹": 938, "shift_cm⁻¹": -22.9}, {"change": "¹⁸O in place of ¹⁶O at O#2", "wavenumber_cm⁻¹": 943, "shift_cm⁻¹": -17.3}], "by_method_cm⁻¹": {"r²SCAN": 960, "HSE06": 1014, "PBEsol": 989, "RPBE": 960}, "methods'_range_as_%_of_their_mean": 5.6}], "light_atoms_in_r²SCAN": [{"atom": "C#1", "neighbours_Å": {"O#2": 1.415, "Nb#3": 2.039, "Hf#4": 2.295}, "principal_axes": [{"axis": "-0.52 -0.67 0.52", "force_constant_eV/Å²": 29.7, "own_wavenumber_cm⁻¹": 821, "quartiles_cm⁻¹": [710, 960, 960]}, {"axis": "0.53 0.23 0.82", "force_constant_eV/Å²": 18.1, "own_wavenumber_cm⁻¹": 640, "quartiles_cm⁻¹": [330, 730, 770]}, {"axis": "0.67 -0.70 -0.24", "force_constant_eV/Å²": 6.78, "own_wavenumber_cm⁻¹": 392, "quartiles_cm⁻¹": [320, 390, 430]}]}], "bonds_by_method_Å": {"C#1–O#2": {"r²SCAN": 1.415, "HSE06": 1.397, "PBEsol": 1.4, "RPBE": 1.417}}, "host_crystal": {"primitive_cell_Å": ["5.1136 0.0000 -0.0068", "0.0000 5.1816 0.0000", "-0.8647 0.0000 5.2237"], "supercell_matrices": {"96 sites": [[0, 0, -2], [2, 0, 1], [-1, -2, 0]]}}, "run_times": ["r²SCAN relaxation, force constants and local modes, in VASP, in the small cell (96 atoms): 1,816 s on 32 vCPUs (Intel Xeon).", "HSE06 relaxation and displacements, in VASP, in the small cell (96 atoms): 7,678 s on 32 vCPUs (AMD EPYC).", "PBEsol relaxation and displacements, in VASP, in the small cell (96 atoms): 700 s on 32 vCPUs (Intel Xeon).", "RPBE relaxation and displacements, in VASP, in the small cell (96 atoms): 1,414 s on 32 vCPUs (Intel Xeon).", "r²SCAN single point at another spin, in VASP, in the small cell (96 atoms): 314 s on 32 vCPUs (AMD EPYC)."]}